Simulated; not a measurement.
{"property": "binding of a point defect to a dislocation", "host": "Au", "host_structure": "fcc", "dislocation": "1/2⟨110⟩ 60° dislocation", "burgers_vector": "1/2⟨110⟩, 2.89 Å long", "line": "⟨110⟩", "glide_plane": "{111}", "defect": "Re in place of Au", "series": ["Substitutes for Au, and its vacancy, at the 1/2⟨110⟩ 60° dislocation in Au, by defect", "Re in place of Au at the dislocations of Au, by dislocation", "Substitutional Re at the 1/2⟨110⟩ 60° dislocation in fcc elements, by host"], "definition": "The defect's energy in the perfect crystal less that at its best place found at the core, each over the same cell without it, so that a positive value means attraction. The defect is defined by the atoms added and removed, and may take any shape.", "cell": "A periodic cell of 630 atoms, 8.7 Å long along the line, has two straight dislocations of opposite sign. Each lies 22 Å from the nearest other, and the cell was strained to cancel its mean normal stresses across the line, which leaves shear stresses of up to 0.6 GPa. Like dislocations repeat every 44 Å on a glide plane, which makes a split or spread core narrower than a lone one. One dislocation takes the defect.", "method": "Plane-wave PAW DFT in our DFT code, at 0 K, with no vibrations or spin–orbit coupling. Every run has a cutoff of 330 eV (the middle of its fade, and below the program's default for many elements), with our DFT code's larger frozen core for Au, and Gaussian smearing of 0.25 eV. PBEsol relaxed the structures, at its own lattice. The values in r²SCAN and RPBE are single points on those, scaled to each one's own volume. Each supercell's energy follows our DFT code's search for lower electronic states, magnetic ones included. The reference is a perfect supercell of 243 atoms with the same length along the line. Forces are under 0.02 eV/Å, with the atoms over 12 Å across the line from the defect held, on a 1×1×2 k-mesh that is shifted by a quarter step. Half-shifted meshes of 2×2×7 and 3×3×7 in the two cells, run from the same moments with no new search, change PBEsol's binding by +0.02 eV, which is added to each method's value. They also decide between places within 0.08 eV.", "search": "At the core the learned potential PET-MAD made 41 relaxations, from unlike sites and from random leaps. DFT relaxed 6 structures: the lowest of those and some sites picked for their strain or bonding. The perfect crystal was searched likewise, with 1 in DFT.", "known_errors": "This kind of calculation narrowly missed its check against measurements. r²SCAN gave 9 of 13 bindings within a factor of 1.5 (median error 18%), while H in Al, N in Fe, O in Ta and Ag in Al were 36 to 70% too weak. Differences between like cases had 13 of 16 signs right, but a median error of 53%, where 50% was allowed. That covers only the hosts Al, Fe, Ni, Cu, Ag, Ta and W. In a test with embedded-atom potentials, this cell bound a vacancy 15% more strongly in Al and 26% more strongly in Cu than a cell over twice as wide. In 5 DFT repeats, a line at least half as long again changed the binding by 0.015 eV (3%) on average. In 11 random cases, a search twice as wide and from another seed changed none by over 0.03 eV (3%). On nine bindings in Al, Cu, Mo and W, eight of them in smaller cells, r²SCAN in VASP differed by 0.012 eV (2%) on average, and by at most 0.035 eV (9%). On 27 in Al, Nb and Ta it differed by 0.029 eV (4%) on average, and most for Fe, whose moments differed too: by 0.12 eV (14%) in Ta, and by 0.23 eV in Nb, where our DFT code found no binding. In 58 tests of r²SCAN, PBEsol and RPBE on small cells, these settings gave forces within 0.5% of those at 600 eV with the default cores.", "doubts": ["Some of these results are doubtful; see the notes after them."], "binding_energy_eV": {"PBEsol": 0.01, "r²SCAN": 0.04, "RPBE": 0.05}, "agreement": "At least one is within 0.03 eV of zero, so the sign is unsure. They span 0.04 eV, or 120% of their mean size.", "by_place": {"about": "PBEsol's binding at each unlike place that it relaxed, on the relaxations' mesh, plus the finer meshes' change of the best place's binding. So the other rows can be 0.1 eV off.", "columns": ["x from the core's middle (Å)", "y", "the clean site's volume (% over the crystal's)", "nearest atoms", "binding (eV)"], "rows": [[-5.8, -0.3, -1.2, "11 Au at 2.73–2.87 Å", 0.01], [-15.5, 0.1, -0.1, "12 Au at 2.80–2.89 Å", 0.02, "between the dislocations"], [3.7, -0.2, -0.5, "12 Au at 2.72–2.98 Å", 0.01], [1.3, -0.2, -0.9, "12 Au at 2.74–2.97 Å", 0.01], [-3.5, -0.4, -1.3, "11 Au at 2.73–2.87 Å", 0.0], [-3.2, 2.1, 4.7, "12 Au at 2.77–3.17 Å", -0.26]]}, "structures_in_PBEsol": {"about": "Of the main states. Atoms are given in Å from the guest, with z along the line, and at the core y normal to {111}. The crystal's nearest neighbours are 2.89 Å apart. A Löwdin charge depends on its basis, and suits only a comparison of the two places.", "clean_core": {"atoms_unlike_the_crystal's_by_common_neighbour_analysis_in_2.89_ang_of_line": {"hcp": 7, "other": 5}}, "at_the_core": {"ang_from_the_core's_middle": 5.8, "side": "the extra half-plane's (compressed)", "clean_site's_Voronoi_volume_percent_over_the_crystal's": -1.2, "nearest_atoms": "11 Au at 2.73–2.87 Å", "ang_off_its_site": 0.05, "host_atoms_that_moved_over_0.3_bonds": 0, "Lowdin_charge_e": -0.25, "moment_added_to_the_cell_muB": 0.0, "atoms": ["Re 0.00 0.00 0.00", "Au 2.34 0.02 1.40", "Au 2.34 0.03 -1.44", "Au -2.36 0.17 -1.39", "Au -0.13 2.39 -1.38", "Au -2.36 0.16 1.45", "Au -0.12 2.38 1.43", "Au 0.69 -2.36 1.36", "Au -1.72 -2.24 -0.04", "Au -0.01 0.03 -2.85", "Au 0.00 0.01 2.85", "Au 0.68 -2.36 -1.49", "Au 2.55 2.44 0.01", "Au -2.79 2.58 0.08", "Au 3.13 -2.43 -0.11", "Au -1.76 -2.33 2.86", "Au -1.75 -2.33 -2.93"]}, "in_the_perfect_crystal": {"nearest_atoms": "12 Au at 2.84–2.86 Å", "ang_off_its_site": 0.0, "host_atoms_that_moved_over_0.3_bonds": 0, "Lowdin_charge_e": -0.26, "moment_added_to_the_cell_muB": 0.0, "atoms": ["Re 0.00 0.00 0.00", "Au 0.82 -2.31 -1.42", "Au -0.82 2.31 1.42", "Au 0.81 -2.32 1.42", "Au 1.64 2.32 0.00", "Au -2.46 0.01 -1.42", "Au -1.64 -2.32 0.00", "Au -2.45 0.00 1.42", "Au 2.46 0.00 1.42", "Au 2.46 0.00 -1.42", "Au -0.82 2.32 -1.42", "Au 0.00 0.00 -2.85", "Au 0.01 0.00 2.86", "Au -1.68 -2.37 -2.90", "Au 1.68 2.37 2.91", "Au 3.36 -2.37 0.00", "Au 1.68 2.38 -2.90", "Au -1.68 -2.37 2.91", "Au -3.36 2.38 0.00"]}}, "notes_on_the_results": {"doubts": ["The defect's moment at the core is 2.3 μB in r²SCAN and 2.0 μB in RPBE, but its structure was relaxed with 0.0.", "The defect's moment in the perfect crystal is 2.3 μB in r²SCAN and 2.0 μB in RPBE, but its structure was relaxed with 0.0.", "The defect is hardly bound or is repelled, so the value is only that of the best place tried, 6 Å from the core's middle, and would tend to zero farther out."]}, "run_times": ["PBEsol relaxation of the host alone in the dipole's cell, with a search for lower electronic states, in our DFT code (630 atoms): 240 s on one H200.", "a search of a defect's sites and shapes, with the learned potential PET-MAD, 2 runs (243 to 630 atoms): 85 to 118 s each on 16 vCPUs (AMD EPYC, Intel Xeon).", "PBEsol relaxation of the defect in the dipole's cell, with a search for lower electronic states, in our DFT code, 6 runs (630 atoms): 218 to 335 s each on one H100.", "PBEsol single point of the host alone in the dipole's cell, on a finer mesh, in our DFT code (630 atoms): 78 s on one H200.", "PBEsol single point of the defect in the dipole's cell, on a finer mesh, in our DFT code, 3 runs (630 atoms): 173 to 175 s each on one H100.", "r²SCAN single point of the defect in the dipole's cell, with a search for lower electronic states, in our DFT code (630 atoms): 276 s on one H100.", "r²SCAN single point of the host alone in the dipole's cell, with a search for lower electronic states, in our DFT code (630 atoms): 214 s on one H100.", "RPBE single point of the defect in the dipole's cell, with a search for lower electronic states, in our DFT code (630 atoms): 167 s on one H100.", "RPBE single point of the host alone in the dipole's cell, with a search for lower electronic states, in our DFT code (630 atoms): 135 s on one H100.", "PBEsol relaxation of the host alone in the perfect supercell, with a search for lower electronic states, in our DFT code (243 atoms): 644 s on 16 vCPUs (AMD EPYC).", "PBEsol relaxation of the defect in the perfect supercell, with a search for lower electronic states, in our DFT code (243 atoms): 34 s on one H100.", "PBEsol single point of the host alone in the perfect supercell, on a finer mesh, in our DFT code (243 atoms): 26 s on one H100.", "PBEsol single point of the defect in the perfect supercell, on a finer mesh, in our DFT code (243 atoms): 30 s on one H100.", "r²SCAN single point of the defect in the perfect supercell, with a search for lower electronic states, in our DFT code (243 atoms): 40 s on one H100.", "r²SCAN single point of the host alone in the perfect supercell, with a search for lower electronic states, in our DFT code (243 atoms): 846 s on 16 vCPUs (AMD EPYC).", "RPBE single point of the defect in the perfect supercell, with a search for lower electronic states, in our DFT code (243 atoms): 27 s on one H100.", "RPBE single point of the host alone in the perfect supercell, with a search for lower electronic states, in our DFT code (243 atoms): 603 s on 16 vCPUs (AMD EPYC)."]}